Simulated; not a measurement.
{"series": "added Cl (1/3 for each (1×1) cell), on bare (10-10) faces of the class: nitride", "what_changes": "the material, and with it the slab's cell and thickness", "about": "These values are gathered from the members' own records, and the series may have further members that aren't given here. A pair of members is compared in the methods that have both. The methods disagree on it if two put it in opposite orders, each by more than any stated margin, and it's otherwise too close to tell if one is within that margin. Signs are counted likewise. A percentage is null where the mean size is within the margin. Agreement between methods doesn't show that they're right.", "quantities": [{"quantity": "the mean energy of 1/2 Cl₂(g) → Cl(surface), in eV", "methods_and_checks": ["r²SCAN+rVV10, on the lowest structures that a search on learned potentials and DFT's relaxations found. A mean or a change counts from the starting surface. RPBE, rev-vdW-DF2 and HSE06 are single points on the r²SCAN+rVV10 structures and lattice, and of those only rev-vdW-DF2 has dispersion. The cell keeps the untreated lattice, so a modified layer can be strained. Energies have no zero-point, thermal or spin–orbit terms, and none is a barrier. These values haven't been checked against measurements."], "members": [{"member": "bare AlN(10-10), at 2.2 per nm²", "note": "The added atoms lie on the surface, and break none of its back bonds.", "r²SCAN+rVV10": -2.1, "RPBE": -1.52, "rev-vdW-DF2": -1.73, "HSE06": -1.77}, {"member": "bare GaN(10-10), at 2.0 per nm²", "note": "The added atoms lie on the surface, and break none of its back bonds.", "r²SCAN+rVV10": -1.75, "RPBE": -1.16, "rev-vdW-DF2": -1.36, "HSE06": -1.44}], "agreement": {"margin": 0.03, "all methods": {"on_each_member's_sign": {"agree": 2, "disagree": 0}, "on_each_pair's_order": {"agree": 1, "disagree": 0}}, "RPBE against r²SCAN+rVV10": {"on_each_member's_sign": {"agree": 2, "disagree": 0}, "on_each_pair's_order": {"agree": 1, "disagree": 0}, "mean_difference": 0.585, "mean_absolute_difference_as_percent_of_the_mean_size": 30.4, "mean_absolute_difference_in_changes_between_members_as_percent_of_their_mean_size": 2.9}, "rev-vdW-DF2 against r²SCAN+rVV10": {"on_each_member's_sign": {"agree": 2, "disagree": 0}, "on_each_pair's_order": {"agree": 1, "disagree": 0}, "mean_difference": 0.38, "mean_absolute_difference_as_percent_of_the_mean_size": 19.7, "mean_absolute_difference_in_changes_between_members_as_percent_of_their_mean_size": 5.7}, "HSE06 against r²SCAN+rVV10": {"on_each_member's_sign": {"agree": 2, "disagree": 0}, "on_each_pair's_order": {"agree": 1, "disagree": 0}, "mean_difference": 0.32, "mean_absolute_difference_as_percent_of_the_mean_size": 16.6, "mean_absolute_difference_in_changes_between_members_as_percent_of_their_mean_size": 5.7}}}, {"quantity": "the rise of the vacuum level over the slab's inside, in eV", "methods_and_checks": ["r²SCAN+rVV10, on the lowest structures that a search on learned potentials and DFT's relaxations found. A mean or a change counts from the starting surface. RPBE, rev-vdW-DF2 and HSE06 are single points on the r²SCAN+rVV10 structures and lattice, and of those only rev-vdW-DF2 has dispersion. The cell keeps the untreated lattice, so a modified layer can be strained. Energies have no zero-point, thermal or spin–orbit terms, and none is a barrier. These values haven't been checked against measurements."], "members": [{"member": "bare AlN(10-10), at 2.2 per nm²", "r²SCAN+rVV10": 1.13, "RPBE": 1.16, "rev-vdW-DF2": 1.08, "HSE06": 1.2}, {"member": "bare GaN(10-10), at 2.0 per nm²", "r²SCAN+rVV10": 0.96, "RPBE": 1.03, "rev-vdW-DF2": 0.95, "HSE06": 1.02}], "agreement": {"margin": 0.03, "all methods": {"on_each_member's_sign": {"agree": 2, "disagree": 0}, "on_each_pair's_order": {"agree": 1, "disagree": 0}}, "RPBE against r²SCAN+rVV10": {"on_each_member's_sign": {"agree": 2, "disagree": 0}, "on_each_pair's_order": {"agree": 1, "disagree": 0}, "mean_difference": 0.05, "mean_absolute_difference_as_percent_of_the_mean_size": 4.8, "mean_absolute_difference_in_changes_between_members_as_percent_of_their_mean_size": 23.5}, "rev-vdW-DF2 against r²SCAN+rVV10": {"on_each_member's_sign": {"agree": 2, "disagree": 0}, "on_each_pair's_order": {"agree": 1, "disagree": 0}, "mean_difference": -0.03, "mean_absolute_difference_as_percent_of_the_mean_size": 2.9, "mean_absolute_difference_in_changes_between_members_as_percent_of_their_mean_size": 23.5}, "HSE06 against r²SCAN+rVV10": {"on_each_member's_sign": {"agree": 2, "disagree": 0}, "on_each_pair's_order": {"agree": 1, "disagree": 0}, "mean_difference": 0.065, "mean_absolute_difference_as_percent_of_the_mean_size": 6.2, "mean_absolute_difference_in_changes_between_members_as_percent_of_their_mean_size": 5.9}}}]}